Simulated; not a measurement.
{"formula": "KRaGdWO6", "space_group": "F-43m", "property": "magnetic ordering temperature, exchange couplings and magnons", "method": {"name": "r²SCAN fit to collinear orders' energies, with a classical Monte Carlo", "program": "The DFT code and UppASD 6.0.2", "known_error": "Our tests had too few crystals with such spins to give its error."}, "notes": ["These values belong to the calculated collinear order, which may well not be the real one, and another order would have others.", "The couplings are from the energies of collinear orders, with the relaxed crystal held. 10 runs were made, in cells of up to 40 atoms. The k-meshes have 16 to 36 points.", "The magnons are from linear spin-wave theory without anisotropy.", "The Curie–Weiss temperature is much rougher than an ordering temperature, and can have the wrong sign where couplings compete.", "A coupling's neighbours are the number of such pairs that an atom of its first site has, on average.", "With the same couplings, quantum spins S would have mean-field and Curie–Weiss temperatures (S + 1)/S times as large as these classical ones.", "The model leaves out the spins' dipolar energy, which matters where they order at a few kelvin.", "The values leave out spin–orbit coupling.", "The remaining notes are on the crystal's structure and ground state.", "Nearly all the compounds of Ra from which the hull is built are copies of like elements' compounds, so a missing competing phase is likelier than usual.", "The gap in r²SCAN is typically 20 to 30% too narrow, by our tests.", "r²SCAN can choose the wrong magnetic order, or give one to a crystal that really has none."], "caution": "The crystal's structure or ground state is in some doubt; see the notes after the results.", "values": {"curie_temperature_K": 0.69, "mean_field_temperature_K": 0.92, "curie_weiss_temperature_K": 0.92, "model_keeps_the_order": true, "magnon_bandwidth_meV": 0.11, "spin_wave_stiffness_meV_Å2": 0.33, "exchange_stiffness_pJ_per_m": 0.01, "mean_spins_with_what_they_induce_μB": {"Gd": 7.0}, "chief_couplings": [{"pair": "Gd–Gd", "distance_Å": 5.97, "neighbours": 12, "J_meV": 0.02}, {"pair": "Gd–Gd", "distance_Å": 8.45, "neighbours": 6, "J_meV": -0.01}]}, "structure": {"cell": {"a": 8.445}, "sites": [["K", "4a", 0, 0, 0], ["Ra", "4b", 0.5, 0.5, 0.5], ["Gd", "4c", 0.25, 0.25, 0.25], ["W", "4d", 0.75, 0.75, 0.75], ["O", "24g", 0.5215, 0.25, 0.25]], "relaxed_in": "r²SCAN", "starting_structure": "a guess, made by putting other elements into another crystal's structure, with its cell estimated from like compounds, by learned potentials and a fit to DFT's volumes"}, "ground_state": {"method": "r²SCAN", "program": "dft", "energy_above_hull_meV_per_atom": 0, "magnetic_order": "ferromagnetic", "kind_of_order_is_decided_in_this_method": false}, "notes_on_the_results": {"notes": ["They are fitted to E = −Σ J e·e over pairs of unit vectors, so a positive J favours parallel spins. There are 2 couplings, out to 8.4 Å, which take in those of longer bonds. The fit misses the energies by 0.01 meV per spin, where those energies span 0.20 meV per spin.", "All of one atom's couplings add up to: Gd +0.24 meV.", "In the model this order is stable against every small turn, so no spiral, canting or other order lies lower.", "The remaining notes are on the crystal's structure and ground state.", "The magnetic order is undecided, since the lowest states are too close to rank with confidence.", "The gap depends on the order: in r²SCAN and on the same k-points, another state, with opposed spins and no net moment, has a gap that is 0.08 eV wider."]}, "run_times": {"this_property": ["r²SCAN single point, 6 runs (spin-polarised): from 73 s (20 atoms, 36 k-points) to 4.7 min (40 atoms, 16 k-points) on 4 vCPUs (Intel Xeon), summing to 15 min.", "r²SCAN single point, 4 runs (40 atoms, 16 k-points, spin-polarised): 58 to 89 s each on 16 vCPUs (Intel Xeon), summing to 4.9 min.", "UppASD, classical Heisenberg Monte Carlo temperature scan with the model's ground state and spin waves (1 spin and 9 couplings per cell, supercells of some thousands of spins): 15 s on 16 vCPUs (Intel Xeon).", "Together these used 2.3 vCPU-hours."]}}